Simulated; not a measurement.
{"series": "The 180° wall on (10-10), the zigzag inversion boundary IDB*, in AlN, with Sc in place of Al paired with Sc in place of Al, neutral, at (0.333, 0.667, 0) and (−0.667, −0.333, 0) of the non-polar parent's cell", "what_changes": "the cell's width", "about": "These values are gathered from the members' own records, and the series may have further members that aren't given here. A pair of members is compared in the methods that have both. The methods disagree on it if two put it in opposite orders, each by more than any stated margin, and it's otherwise too close to tell if one is within that margin. Signs are counted likewise. A percentage is null where the mean size is within the margin. Agreement between methods doesn't show that they're right.", "quantities": [{"quantity": "the defect's binding energy to the wall, in eV", "methods_and_checks": ["Plane-wave PAW DFT at 0 K in the DFT code. The structures are r²SCAN+rVV10's, and the other methods are single points on those, scaled to their own lattices. No measured binding energy was found. In cells of 1.5 to 2.25 times the area, those of 54 cases in wurtzites changed on average by 7% of their mean size (one more took another form), three in PbTiO₃ by 27% and nine in HfO₂ by 23%."], "members": [{"member": "one defect to 93 Å²", "r²SCAN+rVV10": 0.062, "r²SCAN": 0.057, "PBEsol": 0.073, "LDA": 0.079, "HSE06": 0.065}, {"member": "one defect to 185 Å²", "r²SCAN+rVV10": 0.074, "r²SCAN": 0.068, "PBEsol": 0.083, "LDA": 0.089, "HSE06": 0.077}], "agreement": {"margin": 0.02, "all methods": {"on_each_member's_sign": {"agree": 2, "disagree": 0}, "on_each_pair's_order": {"agree": 0, "disagree": 0, "too_close_to_tell": 1}}, "r²SCAN against r²SCAN+rVV10": {"on_each_member's_sign": {"agree": 2, "disagree": 0}, "on_each_pair's_order": {"agree": 0, "disagree": 0, "too_close_to_tell": 1}, "mean_difference": -0.0055, "mean_absolute_difference_as_percent_of_the_mean_size": 8.1, "mean_absolute_difference_in_changes_between_members_as_percent_of_their_mean_size": null}, "PBEsol against r²SCAN+rVV10": {"on_each_member's_sign": {"agree": 2, "disagree": 0}, "on_each_pair's_order": {"agree": 0, "disagree": 0, "too_close_to_tell": 1}, "mean_difference": 0.01, "mean_absolute_difference_as_percent_of_the_mean_size": 14.7, "mean_absolute_difference_in_changes_between_members_as_percent_of_their_mean_size": null}, "LDA against r²SCAN+rVV10": {"on_each_member's_sign": {"agree": 2, "disagree": 0}, "on_each_pair's_order": {"agree": 0, "disagree": 0, "too_close_to_tell": 1}, "mean_difference": 0.016, "mean_absolute_difference_as_percent_of_the_mean_size": 23.5, "mean_absolute_difference_in_changes_between_members_as_percent_of_their_mean_size": null}, "HSE06 against r²SCAN+rVV10": {"on_each_member's_sign": {"agree": 2, "disagree": 0}, "on_each_pair's_order": {"agree": 0, "disagree": 0, "too_close_to_tell": 1}, "mean_difference": 0.003, "mean_absolute_difference_as_percent_of_the_mean_size": 4.4, "mean_absolute_difference_in_changes_between_members_as_percent_of_their_mean_size": null}}}, {"quantity": "the highest climb to pass the defect, in the harder direction, less the clean wall's barrier, in eV", "methods_and_checks": ["Plane-wave PAW DFT at 0 K in the DFT code. The structures are r²SCAN+rVV10's, and the other methods are single points on those, scaled to their own lattices. These barriers are for a periodic cell, and none has been checked against a measurement. In AlN eight defects' effects on one changed by 100% of their mean size, on average, in a cell of twice the area. The wall was held flat, so that all the rows of atoms in one plane reverse together. A wall that moves row by row meets lower barriers."], "members": [{"member": "one defect to 93 Å²", "r²SCAN+rVV10": 0.152, "r²SCAN": 0.156, "PBEsol": 0.102, "LDA": 0.103, "HSE06": 0.137}, {"member": "one defect to 185 Å²", "r²SCAN+rVV10": 0.076, "r²SCAN": 0.069, "PBEsol": 0.084, "LDA": 0.092, "HSE06": 0.077}], "agreement": {"margin": 0.02, "all methods": {"on_each_member's_sign": {"agree": 2, "disagree": 0}, "on_each_pair's_order": {"agree": 0, "disagree": 0, "too_close_to_tell": 1}}, "r²SCAN against r²SCAN+rVV10": {"on_each_member's_sign": {"agree": 2, "disagree": 0}, "on_each_pair's_order": {"agree": 1, "disagree": 0}, "mean_difference": -0.0015, "mean_absolute_difference_as_percent_of_the_mean_size": 4.8, "mean_absolute_difference_in_changes_between_members_as_percent_of_their_mean_size": 14.5}, "PBEsol against r²SCAN+rVV10": {"on_each_member's_sign": {"agree": 2, "disagree": 0}, "on_each_pair's_order": {"agree": 0, "disagree": 0, "too_close_to_tell": 1}, "mean_difference": -0.021, "mean_absolute_difference_as_percent_of_the_mean_size": 25.4, "mean_absolute_difference_in_changes_between_members_as_percent_of_their_mean_size": 76.3}, "LDA against r²SCAN+rVV10": {"on_each_member's_sign": {"agree": 2, "disagree": 0}, "on_each_pair's_order": {"agree": 0, "disagree": 0, "too_close_to_tell": 1}, "mean_difference": -0.0165, "mean_absolute_difference_as_percent_of_the_mean_size": 28.5, "mean_absolute_difference_in_changes_between_members_as_percent_of_their_mean_size": 85.5}, "HSE06 against r²SCAN+rVV10": {"on_each_member's_sign": {"agree": 2, "disagree": 0}, "on_each_pair's_order": {"agree": 1, "disagree": 0}, "mean_difference": -0.007, "mean_absolute_difference_as_percent_of_the_mean_size": 7.0, "mean_absolute_difference_in_changes_between_members_as_percent_of_their_mean_size": 21.1}}}]}